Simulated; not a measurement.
{"material": "Pm-3m ScPd₃(111) on R-3c TeO₃(0001)", "family": "metals on semiconductors and insulators", "design": {"substrate": "TeO3", "film": "ScPd3", "fit": 1}, "method": "One abrupt interface between two stoichiometric slabs in vacuum, at 0 K, with the film strained to the substrate. Indices are on the axes of each space group's standard setting. Each crystal was relaxed beforehand in r²SCAN+rVV10 in VASP. The learned potential PET-MAD ranked its faces and endings, and with D3 chose the arrangement, and but for magnetic metals and some other magnets set the film's thinning and inner displacements and each slab's far face, which DFT holds as they are. r²SCAN+rVV10 in our DFT code (PAW, 480 eV, dipole correction) relaxed up to 6 Å on each side of the interface, and the same atoms of each slab alone, for up to three pairs of endings. The values are those of the pair with the highest work of separation less the cost of its two cuts, which is the potential's less what the bare slabs gain in DFT. Band edges are those of the unstrained bulk crystals in HSE06, plus any spin–orbit shift from r²SCAN in VASP, lined up by the atoms' potentials in each slab's middle, and followed to the interface along any field there.", "check_against_measurements": {"summary": "The barriers were compared with published measurements on 249 pairs, whatever face was measured and with a pair's two barriers related by its measured gap, and were 0.45 eV off for electrons and 0.53 for holes (root mean square), with the largest misses on wide gaps. Their differences between two substrates under one metal beat predicting none, though for electrons only narrowly without the gaps of over 5 eV, but those between two metals on one substrate didn't: they were 0.44 eV off against 0.38, though 70% of those measured at 0.2 eV or more had the right sign. The works were compared with those of 62 pairs, mostly from liquid drops on ceramics or glass and then raised by 28% (the median by which the solid metals' calculated surface energies exceed their liquids' measured surface tensions), and were 0.76 J/m² too high on average, most of all on nitrides, SiC and diamond, and their differences were worse than predicting none (1.04 against 0.54 J/m²). The dipole is unchecked. Where two metals' barriers were calculated to differ by 0.65 eV or more, the measured difference was typically a third of that, so a ranking of metals is the calculation's, and may not hold in real contacts. The 25 electron barriers that were calculated at 0.6 eV or less, with 1.5 eV or more for holes, were 0.5 eV too low on average. About a fifth of the library was added after this comparison: most of its magnets, ordered alloys and semimetals, every crystal of over 24 atoms, and those with Pr, Nd or a noble gas. Eleven electron barriers with those metals, seven of them Cr's, were then 0.77 eV off, or 0.43 without Cr on BN, which was 2.2 eV too low. Three more were stopped unfinished.", "properties": {"electron barrier": {"bar": "missed, with an error in a change of substrate of 0.63 eV, against a bar of 0.40 and 1.31 for predicting no change", "least_change_taken_as_resolved": "0.65 eV"}, "hole barrier": {"bar": "missed, with an error in a change of substrate of 0.80 eV, against a bar of 0.40 and 1.71 for predicting no change", "least_change_taken_as_resolved": "0.8 eV"}}, "failed": {"a barrier's change between two metals on one substrate": "an error of 0.44 eV, against a bar of 0.40 and 0.38 for predicting no change", "work of separation": "an error in a change of 1.04 J/m², against a bar of 0.45 and 0.54 for predicting no change"}}, "known_limit": "Against measurements of liquid metals on crystals with a gap, this method's works of separation did worse than predicting no change. They are those of ideal, clean faces, and can be many times the measured ones, above all on diamond, SiC and nitrides. Our DFT code often warns that a k-mesh, which is shifted off Γ, lacks the crystal's symmetry. For 107 bulk crystals with that warning, the HSE06 gaps were within 0.1 eV of VASP's. Its effect on the slabs is untested.", "warnings": ["Nothing tests how far the two crystals would react in time, or whether this interface could be grown. Other faces, endings or oxygen contents can give very different values."], "caution": "Some of these results are doubtful; see the notes after them.", "substrate": {"formula": "TeO3", "space_group": "R-3c", "lattice_lengths_A": [4.883, 4.883, 13.041], "face": "(0001)", "cells_in_the_ending": 2, "outer_planes_before_relaxing": "O₃, Te₂ at 1.1 Å, O₆ at 2.2 Å", "on_the_relaxed_bare_face": "each element's outermost atom lies at a depth of 0.0 Å for O and 1.4 Å for Te", "hse06_gap_eV": 3.15, "r2scan_rvv10_gap_without_spin_orbit_coupling_eV": 2.13, "spin_orbit_coupling_included": true, "bare_ionisation_energy_eV": 11.22, "bare_electron_affinity_eV": 8.07}, "film": {"formula": "ScPd3", "space_group": "Pm-3m", "lattice_lengths_A": [3.966, 3.966, 3.966], "face": "(111)", "cells_in_the_ending": 1, "outer_planes_before_relaxing": "ScPd₃, ScPd₃ at 2.3 Å", "on_the_relaxed_bare_face": "each element's outermost atom lies at a depth of 0.0 Å for Pd and 0.1 Å for Sc", "note": "The lattice lengths are the unstrained crystal's, and the bare levels the strained film's.", "bare_work_function_eV": 4.51}, "fit": "3 cells of ScPd₃(111) on 4 of TeO₃(0001), with [11-2] along [11-20], in 82.6 Å² and 216 atoms; the film is strained by +0.5% and +0.5% in the plane and −0.2% along its normal", "values": {"electron_barrier_eV": 0.23, "hole_barrier_eV": 2.91, "work_of_separation_J_per_m2": 4.03, "shortest_distance_across_A": 1.96, "interface_dipole_eV": -3.8}, "standard_errors": {}, "definitions": {"electron_barrier_eV": "The substrate's conduction edge less the Fermi level.", "hole_barrier_eV": "The Fermi level less the substrate's valence edge.", "work_of_separation_J_per_m2": "The energy to part the interface into two relaxed slabs, with the film still strained.", "shortest_distance_across_A": "The shortest distance between an atom of the substrate and one of the film.", "interface_dipole_eV": "How far joining raises the film's levels against the substrate's, from where a common vacuum level puts them."}, "search": ["the learned potential PET-MAD, with D3's dispersion, relaxed 32 placings of 2 pairs of endings, and has a work of separation of 4.16 J/m² for this one", "TeO₃(0001) is made neutral by a partly filled outer plane, and ends, before relaxing and in 2 cells of its face, in O₃, Te₂ at 1.1 Å, O₆ at 2.2 Å", "ScPd₃ ends, before relaxing and in one cell of its face, in ScPd₃, ScPd₃ at 2.3 Å"], "other_endings": [], "bonding": "shortest distance across 1.96 Å (Sc–O, the film's atom first); contacts within 1.17 times their covalent radii and 0.7 Å of both atoms' shortest: Sc–O 7.3 per nm² at 1.96–2.00 Å, Pd–O 14.5 per nm² at 2.10–2.39 Å, Pd–Te 2.4 per nm² at 3.00 Å", "structure": {"cell_A": [[-4.883, 8.458, 0.0], [-4.883, -8.458, 0.0], [0.0, 0.0, 48.0]], "symbols": "O O O Te Te O O O O O O Te Te O O O O O O Te Te O O O O O O Te Te O O O O O O Te Te O O O O O O Te Te O O O O O O Te Te O O O O O O Te Te O O O O O O Te Te O O O O O O Te Te O O O O O O Te Te O O O O O O Te Te O O O O O O Te Te O O O O O O Te Te O O O O O O Te Te O O O O O O Te Te O O O O O O Te Te O O O O O O Te Te O O O Sc Pd Pd Pd Sc Pd Pd Pd Sc Pd Pd Pd Sc Pd Pd Pd Sc Pd Pd Pd Sc Pd Pd Pd Sc Pd Pd Pd Sc Pd Pd Pd Sc Pd Pd Pd Sc Pd Pd Pd Sc Pd Pd Pd Sc Pd Pd Pd Sc Pd Pd Pd Sc Pd Pd Pd Sc Pd Pd Pd Sc Pd Pd Pd Sc Pd Pd Pd Sc Pd Pd Pd", "substrate_atoms": 144, "positions_from_the_learned_potential_A": [[-0.73, 0.32, 7.9], [-4.53, -7.33, 7.7], [-5.44, -2.26, 7.33], [-4.75, -2.86, 8.88], [-7.47, 1.42, 8.86], [-5.72, -1.55, 9.95], [-8.05, -0.12, 9.81], [-5.76, 1.49, 9.89], [-0.87, -1.47, 9.99], [-3.13, -0.13, 9.73], [-3.25, -2.72, 10.06], [-7.31, -1.47, 11.04], [-2.43, -1.38, 11.14], [-6.47, 2.91, 12.13], [-4.15, 1.36, 12.14], [-6.47, -0.1, 12.12], [-4.03, -1.31, 12.16], [-1.7, -2.81, 12.18], [-1.59, -0.03, 12.16], [-7.31, 4.23, 13.28], [-4.9, -0.0, 13.28], [-3.32, -2.93, 14.36], [-5.57, -1.41, 14.36], [-3.32, 0.11, 14.36], [-5.76, 1.3, 14.36], [-8.01, 2.82, 14.36], [-8.2, 0.11, 14.36], [-4.88, -2.82, 15.45], [-7.32, 1.41, 15.45], [-4.01, 1.52, 16.54], [-1.76, 0.0, 16.54], [-4.01, -1.52, 16.54], [-1.56, -2.71, 16.54], [-6.64, 0.0, 16.54], [-6.45, 2.71, 16.54], [-7.32, -1.41, 17.62], [-2.44, -1.41, 17.62], [-8.2, -0.11, 18.71], [-3.13, -2.82, 18.71], [-0.88, -1.3, 18.71], [-3.32, -0.11, 18.71], [-5.57, 1.41, 18.71], [-5.76, -1.3, 18.71], [-2.44, -4.23, 19.8], [-4.88, 0.0, 19.8], [-1.56, 0.11, 20.88], [-6.64, 2.82, 20.88], [-8.89, 1.3, 20.88], [-6.45, 0.11, 20.88], [-4.2, -1.41, 20.88], [-4.01, 1.3, 20.88], [-4.88, -2.82, 21.98], [-7.32, 1.4, 21.97], [-5.72, -1.5, 23.12], [-8.06, 0.0, 23.09], [-5.75, 1.48, 23.12], [-5.74, 6.96, 23.12], [-3.21, 0.02, 23.07], [-3.31, -2.73, 23.14], [-7.33, -1.41, 24.17], [-2.45, -1.35, 24.17], [-6.41, 2.85, 25.4], [-4.08, 1.51, 25.3], [-6.49, -0.13, 25.32], [-3.97, -1.33, 25.43], [-1.7, -2.73, 25.42], [-1.62, -0.03, 25.26], [-2.48, -4.23, 26.28], [-4.88, 0.05, 26.4], [-5.44, -1.51, 27.93], [-3.14, 0.05, 27.97], [-8.0, 0.23, 27.89], [-3.17, -3.91, 7.9], [-2.09, -3.1, 7.7], [-3.0, 1.97, 7.33], [-2.31, 1.37, 8.88], [-5.03, 5.65, 8.86], [-3.27, 2.68, 9.95], [-5.61, 4.11, 9.81], [-3.31, 5.72, 9.89], [-3.31, -5.7, 9.99], [-5.57, -4.36, 9.73], [-5.7, -6.95, 10.06], [-4.87, 2.76, 11.04], [-4.87, -5.61, 11.14], [-8.91, -1.32, 12.13], [-6.59, -2.87, 12.14], [-4.03, 4.13, 12.12], [-6.47, -5.54, 12.16], [-4.14, -7.04, 12.18], [-4.03, -4.25, 12.16], [-9.75, -0.0, 13.28], [-2.46, 4.23, 13.28], [-0.88, 1.3, 14.36], [-3.13, 2.82, 14.36], [-5.76, -4.12, 14.36], [-3.32, 5.53, 14.36], [-5.57, 7.05, 14.36], [-5.76, 4.34, 14.36], [-2.44, 1.41, 15.45], [-4.88, 5.64, 15.45], [-6.45, -2.71, 16.54], [-4.2, -4.23, 16.54], [-1.56, 2.71, 16.54], [-4.01, -6.94, 16.54], [-4.2, 4.23, 16.54], [-4.01, 6.94, 16.54], [-4.88, 2.82, 17.62], [-4.88, -5.64, 17.62], [-5.76, 4.12, 18.71], [-5.57, -7.05, 18.71], [-3.32, -5.53, 18.71], [-5.76, -4.34, 18.71], [-8.01, -2.82, 18.71], [-3.32, 2.93, 18.71], [-0.0, 0.0, 19.8], [-2.44, 4.23, 19.8], [-4.01, -4.12, 20.88], [-4.2, 7.05, 20.88], [-6.45, 5.53, 20.88], [-4.01, 4.34, 20.88], [-1.76, 2.82, 20.88], [-6.45, -2.93, 20.88], [-2.44, 1.41, 21.96], [-4.88, 5.64, 21.98], [-3.28, 2.78, 23.05], [-5.63, 4.24, 23.13], [-3.3, 5.7, 23.1], [-8.17, 2.73, 23.12], [-5.62, -4.24, 23.07], [-0.84, 1.44, 23.05], [-4.85, 2.82, 24.15], [-4.91, -5.67, 24.13], [-8.86, -1.34, 25.33], [-6.58, -2.8, 25.38], [-4.1, 4.2, 25.35], [-6.46, -5.61, 25.23], [-4.13, -6.99, 25.38], [-4.1, -4.32, 25.27], [-4.88, -8.43, 26.39], [-2.46, 4.22, 26.34], [-5.58, -6.77, 27.95], [-8.12, -2.85, 27.85], [-5.76, 4.19, 28.08], [-5.57, 7.11, 40.59], [-8.02, 2.85, 40.67], [-5.55, -6.99, 40.67], [-8.03, 0.07, 40.67], [-8.83, 1.46, 38.45], [-6.39, 5.7, 38.42], [-8.82, -1.35, 38.42], [-1.5, 0.06, 38.42], [-7.2, 4.29, 36.15], [-9.64, 0.06, 36.15], [-2.31, -1.35, 36.15], [-4.76, -5.58, 36.15], [-5.57, 7.11, 33.86], [-8.01, 2.88, 33.86], [-5.57, -6.99, 33.86], [-8.01, 0.06, 33.86], [-8.82, 1.48, 31.6], [-6.38, 5.7, 31.6], [-8.8, -1.37, 31.56], [-1.5, 0.07, 31.62], [-2.32, 1.48, 28.99], [-9.65, 0.1, 29.48], [-7.19, 1.53, 29.4], [-4.81, 5.71, 29.35], [-5.57, 1.47, 40.59], [-8.02, -2.78, 40.67], [-5.55, 4.29, 40.67], [-3.14, 2.89, 40.67], [-3.95, 4.28, 38.45], [-6.39, 0.06, 38.42], [-3.94, 1.47, 38.42], [-6.39, 2.88, 38.42], [-7.2, -1.35, 36.15], [-4.76, 2.88, 36.15], [-7.2, 1.47, 36.15], [-4.76, 5.69, 36.15], [-5.57, 1.47, 33.86], [-8.01, -2.76, 33.86], [-5.57, 4.29, 33.86], [-3.13, 2.88, 33.86], [-3.96, 4.29, 31.57], [-6.39, 0.03, 31.61], [-3.92, 1.48, 31.6], [-6.4, 2.86, 31.64], [-7.2, 4.28, 29.39], [-4.75, 2.81, 29.41], [-7.21, -4.21, 29.43], [-4.76, 0.03, 29.5], [-5.57, -4.17, 40.59], [-3.14, 0.03, 40.67], [-5.55, -1.35, 40.67], [-3.14, -2.74, 40.67], [-3.95, -1.35, 38.45], [-6.39, -5.58, 38.42], [-3.94, -4.17, 38.42], [-6.39, -2.76, 38.42], [-2.32, 1.47, 36.15], [-4.76, -2.76, 36.15], [-7.2, -4.17, 36.15], [-4.76, 0.06, 36.15], [-5.57, -4.17, 33.86], [-3.13, 0.06, 33.86], [-5.57, -1.35, 33.86], [-3.13, -2.76, 33.86], [-3.92, -1.37, 31.6], [-6.41, -5.58, 31.6], [-3.96, -4.17, 31.62], [-6.38, -2.75, 31.62], [-7.23, -1.35, 28.75], [-4.7, -2.82, 29.39], [-2.3, -1.38, 29.39], [-4.71, -5.51, 29.39]], "relaxed_positions_A": [[-0.73, 0.32, 7.9], [-4.53, -7.33, 7.7], [-5.44, -2.26, 7.33], [-4.75, -2.86, 8.88], [-7.47, 1.42, 8.86], [-5.72, -1.55, 9.95], [-8.05, -0.12, 9.81], [-5.76, 1.49, 9.89], [-0.87, -1.47, 9.99], [-3.13, -0.13, 9.73], [-3.25, -2.72, 10.06], [-7.31, -1.47, 11.04], [-2.43, -1.38, 11.14], [-6.47, 2.91, 12.13], [-4.15, 1.36, 12.14], [-6.47, -0.1, 12.12], [-4.03, -1.31, 12.16], [-1.7, -2.81, 12.18], [-1.59, -0.03, 12.16], [-7.31, 4.23, 13.28], [-4.9, -0.0, 13.28], [-3.32, -2.93, 14.36], [-5.57, -1.41, 14.36], [-3.32, 0.11, 14.36], [-5.76, 1.3, 14.36], [-8.01, 2.82, 14.36], [-8.2, 0.11, 14.36], [-4.88, -2.82, 15.45], [-7.32, 1.41, 15.45], [-4.01, 1.52, 16.54], [-1.76, 0.0, 16.54], [-4.01, -1.52, 16.54], [-1.56, -2.71, 16.54], [-6.64, 0.0, 16.54], [-6.45, 2.71, 16.54], [-7.32, -1.41, 17.62], [-2.44, -1.41, 17.62], [-8.2, -0.11, 18.71], [-3.13, -2.82, 18.71], [-0.88, -1.3, 18.71], [-3.32, -0.11, 18.71], [-5.57, 1.41, 18.71], [-5.76, -1.3, 18.71], [-2.44, -4.23, 19.8], [-4.88, 0.0, 19.8], [-1.56, 0.11, 20.88], [-6.64, 2.82, 20.88], [-8.89, 1.3, 20.88], [-6.45, 0.11, 20.88], [-4.2, -1.41, 20.88], [-4.01, 1.3, 20.88], [-4.88, -2.82, 21.99], [-7.33, 1.41, 21.99], [-5.74, -1.52, 23.09], [-8.03, -0.0, 23.07], [-5.76, 1.51, 23.09], [-5.76, 6.93, 23.1], [-3.18, 0.01, 23.05], [-3.32, -2.69, 23.13], [-7.32, -1.41, 24.18], [-2.45, -1.34, 24.2], [-6.41, 2.88, 25.37], [-4.08, 1.52, 25.27], [-6.44, -0.15, 25.27], [-3.96, -1.31, 25.42], [-1.72, -2.73, 25.41], [-1.59, -0.04, 25.22], [-2.45, -4.23, 26.31], [-4.87, 0.04, 26.45], [-5.47, -1.52, 27.78], [-3.14, 0.08, 27.87], [-7.98, 0.2, 27.73], [-3.17, -3.91, 7.9], [-2.09, -3.1, 7.7], [-3.0, 1.97, 7.33], [-2.31, 1.37, 8.88], [-5.03, 5.65, 8.86], [-3.27, 2.68, 9.95], [-5.61, 4.11, 9.81], [-3.31, 5.72, 9.89], [-3.31, -5.7, 9.99], [-5.57, -4.36, 9.73], [-5.7, -6.95, 10.06], [-4.87, 2.76, 11.04], [-4.87, -5.61, 11.14], [-8.91, -1.32, 12.13], [-6.59, -2.87, 12.14], [-4.03, 4.13, 12.12], [-6.47, -5.54, 12.16], [-4.14, -7.04, 12.18], [-4.03, -4.25, 12.16], [-9.75, -0.0, 13.28], [-2.46, 4.23, 13.28], [-0.88, 1.3, 14.36], [-3.13, 2.82, 14.36], [-5.76, -4.12, 14.36], [-3.32, 5.53, 14.36], [-5.57, 7.05, 14.36], [-5.76, 4.34, 14.36], [-2.44, 1.41, 15.45], [-4.88, 5.64, 15.45], [-6.45, -2.71, 16.54], [-4.2, -4.23, 16.54], [-1.56, 2.71, 16.54], [-4.01, -6.94, 16.54], [-4.2, 4.23, 16.54], [-4.01, 6.94, 16.54], [-4.88, 2.82, 17.62], [-4.88, -5.64, 17.62], [-5.76, 4.12, 18.71], [-5.57, -7.05, 18.71], [-3.32, -5.53, 18.71], [-5.76, -4.34, 18.71], [-8.01, -2.82, 18.71], [-3.32, 2.93, 18.71], [0.0, 0.0, 19.8], [-2.44, 4.23, 19.8], [-4.01, -4.12, 20.88], [-4.2, 7.05, 20.88], [-6.45, 5.53, 20.88], [-4.01, 4.34, 20.88], [-1.76, 2.82, 20.88], [-6.45, -2.93, 20.88], [-2.44, 1.41, 21.98], [-4.88, 5.64, 21.99], [-3.3, 2.77, 23.03], [-5.6, 4.23, 23.11], [-3.31, 5.73, 23.08], [-8.19, 2.7, 23.1], [-5.59, -4.25, 23.04], [-0.85, 1.47, 23.03], [-4.85, 2.81, 24.16], [-4.91, -5.66, 24.15], [-8.85, -1.31, 25.29], [-6.61, -2.82, 25.32], [-4.11, 4.2, 25.31], [-6.44, -5.57, 25.23], [-4.15, -6.98, 25.38], [-4.06, -4.33, 25.23], [-4.84, -8.43, 26.42], [-2.51, 4.25, 26.35], [-5.59, -6.81, 27.91], [-8.14, -2.8, 27.69], [-5.87, 4.22, 27.89], [-5.6, 7.11, 40.54], [-8.05, 2.86, 40.62], [-5.58, -6.98, 40.62], [-8.06, 0.08, 40.62], [-8.86, 1.47, 38.4], [-6.42, 5.7, 38.37], [-8.85, -1.34, 38.36], [-1.53, 0.07, 38.37], [-7.23, 4.29, 36.1], [-9.67, 0.07, 36.1], [-2.34, -1.34, 36.1], [-4.79, -5.57, 36.1], [-5.6, 7.11, 33.81], [-8.04, 2.88, 33.81], [-5.6, -6.98, 33.81], [-8.04, 0.06, 33.81], [-8.83, 1.48, 31.56], [-6.39, 5.71, 31.54], [-8.84, -1.37, 31.51], [-1.53, 0.07, 31.56], [-2.32, 1.46, 29.0], [-9.66, 0.09, 29.43], [-7.22, 1.51, 29.32], [-4.81, 5.67, 29.27], [-5.6, 1.48, 40.54], [-8.05, -2.78, 40.62], [-5.58, 4.3, 40.62], [-3.17, 2.9, 40.62], [-3.98, 4.29, 38.4], [-6.42, 0.07, 38.37], [-3.97, 1.47, 38.36], [-6.42, 2.89, 38.37], [-7.23, -1.34, 36.1], [-4.79, 2.88, 36.1], [-7.23, 1.48, 36.1], [-4.79, 5.7, 36.1], [-5.6, 1.47, 33.81], [-8.04, -2.75, 33.81], [-5.6, 4.29, 33.81], [-3.16, 2.88, 33.81], [-3.96, 4.29, 31.51], [-6.41, 0.04, 31.55], [-3.96, 1.49, 31.54], [-6.41, 2.86, 31.56], [-7.21, 4.27, 29.37], [-4.77, 2.84, 29.3], [-7.19, -4.22, 29.34], [-4.78, 0.04, 29.44], [-5.6, -4.16, 40.54], [-3.17, 0.04, 40.62], [-5.58, -1.34, 40.62], [-3.17, -2.74, 40.62], [-3.98, -1.35, 38.4], [-6.42, -5.57, 38.37], [-3.97, -4.16, 38.36], [-6.42, -2.75, 38.37], [-2.35, 1.47, 36.1], [-4.79, -2.75, 36.1], [-7.23, -4.16, 36.1], [-4.79, 0.06, 36.1], [-5.6, -4.16, 33.81], [-3.16, 0.07, 33.81], [-5.6, -1.34, 33.81], [-3.16, -2.76, 33.81], [-3.94, -1.36, 31.56], [-6.42, -5.57, 31.55], [-3.98, -4.16, 31.56], [-6.4, -2.75, 31.54], [-7.23, -1.36, 28.69], [-4.71, -2.81, 29.3], [-2.31, -1.39, 29.32], [-4.72, -5.51, 29.32]], "largest_force_eV_per_A": 0.046}, "notes_on_the_results": {"warnings": ["The slab of TeO₃ carries a field, by which its levels are put 0.33 eV higher at the interface than in its middle. The values are less sure for that.", "Alone, the slab of TeO₃ has states deep in its gap, as a face that isn't fully reconstructed does. Its bare levels, the dipole and the work may therefore be far from a real surface's, and so may the line-up where the crystals hardly bond.", "The joined cell has rearranged, moving an atom of O in TeO₃ by 2.9 Å, and another search could end elsewhere.", "Alone, the slab of TeO₃ has rearranged, moving an atom of O by 1.8 Å. Its bare levels are that slab's, and the work is measured against it."]}, "run_times": ["structure search with the learned potential PET-MAD and D3 (216 atoms): 952 s on 16 vCPUs (AMD EPYC).", "r²SCAN+rVV10 potentials and edges of a bulk crystal in our DFT code (8 atoms): 7 s on 16 vCPUs (Intel Xeon).", "HSE06 band edges of a bulk crystal in our DFT code (8 atoms): 11 s on 16 vCPUs (AMD EPYC).", "r²SCAN+rVV10 relaxation of a slab in our DFT code, 3 runs (72 to 216 atoms): 52 to 552 s each on 16 vCPUs (AMD EPYC).", "r²SCAN+rVV10 single point of a slab in our DFT code (216 atoms): 284 s on 60 vCPUs (AMD EPYC).", "r²SCAN+rVV10 single point of a slab in our DFT code, 2 runs (72 to 144 atoms): 70 to 161 s each on 16 vCPUs (AMD EPYC)."]}